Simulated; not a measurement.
{"series": "Wet etching by H₂F₃⁻, with 3 further water molecules: SiF₃ bound to another Si through O", "what_changes": "the group that leaves", "about": "These values are gathered from the members' own records, and the series may have further members that aren't given here. A pair of members is compared in the methods that have both. The methods disagree on it if two put it in opposite orders, each by more than any stated margin, and it's otherwise too close to tell if one is within that margin. Signs are counted likewise. A percentage is null where the mean size is within the margin. Agreement between methods doesn't show that they're right.", "quantities": [{"quantity": "the free-energy barrier at 25 °C, in kJ/mol, as the largest rise from the separate reactants, their complex or an intermediate", "methods_and_checks": ["Each cluster is a free molecule, whose name gives the bond that breaks after a dash, or as atoms 1 and 2 of its SMILES, and one step's rate isn't a film's etch rate. The functionals' values are def2-TZVPD single points by PySCF 2.15.1, in SMD water unless another continuum is named, on B3LYP-D4's structures, which a learned potential proposed, and with B3LYP-D4's vibrations. Any CCSD(T) is Psi4 1.11's DLPNO, with MP2's correction to the basis limit and ωB97M-V's solvation. The separate reactants are the cluster alone, and the etchant with its waters, each at 1 mol/L but for water, which is pure. Every method's barrier is along the path whose top is the lowest found by ωB97M-V, though it may start from a minimum beside that path, and every method's highest free energy is on that same path, which needn't be the lowest by the other methods. These calculations missed their check against measurements. ωB97M-V's barriers are 13 kJ/mol (17%) off on average for molecules in water, and order 49 of 53 clearly different pairs rightly, but its differences are about as far off as the measured ones are large. Against films' etch rates it's 27 kJ/mol (30%) off for Si, Ge and their compounds, and 44 (54%) too low for metals' oxides. It orders only 24 of 35 clear pairs of films rightly, and wrongly makes nitride faster than silica in dilute HF, and Ge slower than Si in H₂O₂."], "members": [{"member": "SiF₃–OSiH₃", "note": "Associative.", "ωB97M-V": 25.0, "PBE0-D3(BJ)": 34.3, "r²SCAN-D4": 26.8, "LC-ωPBE-D3(BJ)": 33.7, "ωB97M-V in C-PCM": 34.3}, {"member": "SiF₃–OSi(OH)₃", "note": "Associative.", "ωB97M-V": 16.7, "PBE0-D3(BJ)": 27.1, "r²SCAN-D4": 22.8, "LC-ωPBE-D3(BJ)": 21.2, "ωB97M-V in C-PCM": 23.4}], "agreement": {"margin": 4.0, "all methods": {"on_each_member's_sign": {"agree": 2, "disagree": 0}, "on_each_pair's_order": {"agree": 0, "disagree": 0, "too_close_to_tell": 1}}, "PBE0-D3(BJ) against ωB97M-V": {"on_each_member's_sign": {"agree": 2, "disagree": 0}, "on_each_pair's_order": {"agree": 1, "disagree": 0}, "mean_difference": 9.85, "mean_absolute_difference_as_percent_of_the_mean_size": 47.2, "mean_absolute_difference_in_changes_between_members_as_percent_of_their_mean_size": 13.3}, "r²SCAN-D4 against ωB97M-V": {"on_each_member's_sign": {"agree": 2, "disagree": 0}, "on_each_pair's_order": {"agree": 0, "disagree": 0, "too_close_to_tell": 1}, "mean_difference": 3.95, "mean_absolute_difference_as_percent_of_the_mean_size": 18.9, "mean_absolute_difference_in_changes_between_members_as_percent_of_their_mean_size": 51.8}, "LC-ωPBE-D3(BJ) against ωB97M-V": {"on_each_member's_sign": {"agree": 2, "disagree": 0}, "on_each_pair's_order": {"agree": 1, "disagree": 0}, "mean_difference": 6.6, "mean_absolute_difference_as_percent_of_the_mean_size": 31.7, "mean_absolute_difference_in_changes_between_members_as_percent_of_their_mean_size": 50.6}, "ωB97M-V in C-PCM against ωB97M-V": {"on_each_member's_sign": {"agree": 2, "disagree": 0}, "on_each_pair's_order": {"agree": 1, "disagree": 0}, "mean_difference": 8.0, "mean_absolute_difference_as_percent_of_the_mean_size": 38.4, "mean_absolute_difference_in_changes_between_members_as_percent_of_their_mean_size": 31.3}}}, {"quantity": "the path's highest free energy above the separate reactants at 25 °C, in kJ/mol", "methods_and_checks": ["Each cluster is a free molecule, whose name gives the bond that breaks after a dash, or as atoms 1 and 2 of its SMILES, and one step's rate isn't a film's etch rate. The functionals' values are def2-TZVPD single points by PySCF 2.15.1, in SMD water unless another continuum is named, on B3LYP-D4's structures, which a learned potential proposed, and with B3LYP-D4's vibrations. Any CCSD(T) is Psi4 1.11's DLPNO, with MP2's correction to the basis limit and ωB97M-V's solvation. The separate reactants are the cluster alone, and the etchant with its waters, each at 1 mol/L but for water, which is pure. Every method's barrier is along the path whose top is the lowest found by ωB97M-V, though it may start from a minimum beside that path, and every method's highest free energy is on that same path, which needn't be the lowest by the other methods. These calculations missed their check against measurements. ωB97M-V's barriers are 13 kJ/mol (17%) off on average for molecules in water, and order 49 of 53 clearly different pairs rightly, but its differences are about as far off as the measured ones are large. Against films' etch rates it's 27 kJ/mol (30%) off for Si, Ge and their compounds, and 44 (54%) too low for metals' oxides. It orders only 24 of 35 clear pairs of films rightly, and wrongly makes nitride faster than silica in dilute HF, and Ge slower than Si in H₂O₂."], "members": [{"member": "SiF₃–OSiH₃", "ωB97M-V": 21.8, "PBE0-D3(BJ)": 33.6, "r²SCAN-D4": 20.8, "LC-ωPBE-D3(BJ)": 33.7, "ωB97M-V in C-PCM": 34.3}, {"member": "SiF₃–OSi(OH)₃", "ωB97M-V": 11.0, "PBE0-D3(BJ)": 10.4, "r²SCAN-D4": -4.0, "LC-ωPBE-D3(BJ)": 17.6, "ωB97M-V in C-PCM": 19.9}], "agreement": {"margin": 4.0, "all methods": {"on_each_member's_sign": {"agree": 1, "disagree": 0, "too_close_to_tell": 1}, "on_each_pair's_order": {"agree": 1, "disagree": 0}}, "PBE0-D3(BJ) against ωB97M-V": {"on_each_member's_sign": {"agree": 2, "disagree": 0}, "on_each_pair's_order": {"agree": 1, "disagree": 0}, "mean_difference": 5.6, "mean_absolute_difference_as_percent_of_the_mean_size": 37.8, "mean_absolute_difference_in_changes_between_members_as_percent_of_their_mean_size": 114.8}, "r²SCAN-D4 against ωB97M-V": {"on_each_member's_sign": {"agree": 1, "disagree": 0, "too_close_to_tell": 1}, "on_each_pair's_order": {"agree": 1, "disagree": 0}, "mean_difference": -8.0, "mean_absolute_difference_as_percent_of_the_mean_size": 48.8, "mean_absolute_difference_in_changes_between_members_as_percent_of_their_mean_size": 129.6}, "LC-ωPBE-D3(BJ) against ωB97M-V": {"on_each_member's_sign": {"agree": 2, "disagree": 0}, "on_each_pair's_order": {"agree": 1, "disagree": 0}, "mean_difference": 9.25, "mean_absolute_difference_as_percent_of_the_mean_size": 56.4, "mean_absolute_difference_in_changes_between_members_as_percent_of_their_mean_size": 49.1}, "ωB97M-V in C-PCM against ωB97M-V": {"on_each_member's_sign": {"agree": 2, "disagree": 0}, "on_each_pair's_order": {"agree": 1, "disagree": 0}, "mean_difference": 10.7, "mean_absolute_difference_as_percent_of_the_mean_size": 65.2, "mean_absolute_difference_in_changes_between_members_as_percent_of_their_mean_size": 33.3}}}]}